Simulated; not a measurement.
{"series": "Diffusion of Mn along grain boundaries of Co (hcp)", "what_changes": "the boundary", "about": "These values are gathered from the members' own records, and the series may have further members that aren't given here. A pair of members is compared in the methods that have both. The methods disagree on it if two put it in opposite orders, each by more than any stated margin, and it's otherwise too close to tell if one is within that margin. Signs are counted likewise. A percentage is null where the mean size is within the margin. Agreement between methods doesn't show that they're right.", "quantities": [{"quantity": "activation energy in the easiest direction, in eV", "methods_and_checks": ["Each activation energy counts from the lowest state in its own cell, so a boundary that binds the mover can have a higher one than the crystal and still carry more. H, B, C, N and O were made to travel only as interstitials. This sort missed its lab check, of activation energies in metals. Differences between guests in one metal were off by 0.41 eV, or 148% of their measured size. Differences between metals' self-diffusion were off by 0.50 eV, or 54% of their measured size. Most guests' measurements are of the triple product, which includes segregation, and were compared with the route's top over the guest in the perfect crystal. The median of three of our higher-energy boundaries stood for a polycrystal. Each was taken in its easiest direction, though a real polycrystal needs the harder ones too."], "members": [{"member": "(10-11)[1-210] symmetric tilt boundary"}, {"member": "Σ7 (21-30)[0001] symmetric tilt boundary"}]}, {"quantity": "segregation energy of the lowest state, in eV (negative where it's bound)", "methods_and_checks": ["Each activation energy counts from the lowest state in its own cell, so a boundary that binds the mover can have a higher one than the crystal and still carry more. H, B, C, N and O were made to travel only as interstitials. This sort missed its lab check, of activation energies in metals. Differences between guests in one metal were off by 0.41 eV, or 148% of their measured size. Differences between metals' self-diffusion were off by 0.50 eV, or 54% of their measured size. Most guests' measurements are of the triple product, which includes segregation, and were compared with the route's top over the guest in the perfect crystal. The median of three of our higher-energy boundaries stood for a polycrystal. Each was taken in its easiest direction, though a real polycrystal needs the harder ones too."], "members": [{"member": "(10-11)[1-210] symmetric tilt boundary"}, {"member": "Σ7 (21-30)[0001] symmetric tilt boundary"}]}, {"quantity": "activation energy in the easiest direction less the perfect crystal's, in eV", "methods_and_checks": ["Each activation energy counts from the lowest state in its own cell, so a boundary that binds the mover can have a higher one than the crystal and still carry more. H, B, C, N and O were made to travel only as interstitials. This sort missed its lab check, of activation energies in metals. Differences between guests in one metal were off by 0.41 eV, or 148% of their measured size. Differences between metals' self-diffusion were off by 0.50 eV, or 54% of their measured size. Most guests' measurements are of the triple product, which includes segregation, and were compared with the route's top over the guest in the perfect crystal. The median of three of our higher-energy boundaries stood for a polycrystal. Each was taken in its easiest direction, though a real polycrystal needs the harder ones too."], "members": [{"member": "(10-11)[1-210] symmetric tilt boundary"}, {"member": "Σ7 (21-30)[0001] symmetric tilt boundary"}]}, {"quantity": "activation energy of that mover's dilute flux in the easiest direction less the perfect crystal's, in eV (with the segregation energy counted)", "methods_and_checks": ["Each activation energy counts from the lowest state in its own cell, so a boundary that binds the mover can have a higher one than the crystal and still carry more. H, B, C, N and O were made to travel only as interstitials. This sort missed its lab check, of activation energies in metals. Differences between guests in one metal were off by 0.41 eV, or 148% of their measured size. Differences between metals' self-diffusion were off by 0.50 eV, or 54% of their measured size. Most guests' measurements are of the triple product, which includes segregation, and were compared with the route's top over the guest in the perfect crystal. The median of three of our higher-energy boundaries stood for a polycrystal. Each was taken in its easiest direction, though a real polycrystal needs the harder ones too."], "members": [{"member": "(10-11)[1-210] symmetric tilt boundary"}, {"member": "Σ7 (21-30)[0001] symmetric tilt boundary"}]}]}